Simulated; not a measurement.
{"formula": "YSi3N5", "space_group": "P2_12_12_1", "property": "effective masses", "method": {"name": "r²SCAN without spin–orbit coupling or phonons, as the bare bands' conductivity masses, averaged over each edge's carriers at 300 K", "program": "The DFT code and BoltzTraP2 26.3.1"}, "notes": ["A carrier's mass is the harmonic mean over directions.", "The distance to the next band is the least at one k-point, among the states within 0.1 eV of the edge.", "Coordinates of k are in the reciprocal axes of the conventional cell.", "The remaining notes are on the crystal's structure and ground state.", "The gap in r²SCAN is typically 20 to 30% too narrow, by our tests."], "caution": "Some of these results are doubtful; see the notes after them.", "values": {"electron_mass_mₑ": 3.0, "electron_masses_by_direction_mₑ": {"along c": 2.6, "along a": 2.7, "along b": 4.3}, "electron_density_of_states_mass_mₑ": 4.5, "effective_density_of_conduction_states_at_300_K_per_cm3": 2.4e+20, "conduction_bottom_at": "near k = (0.29, 0, 0)", "distance_to_the_next_conduction_band_eV": 0.0, "hole_mass_mₑ": 4.9, "hole_masses_by_direction_mₑ": {"along c": 2.8, "along b": 5.2, "along a": 16}, "hole_density_of_states_mass_mₑ": 8.8, "effective_density_of_valence_states_at_300_K_per_cm3": 6.5e+20, "valence_top_at": "near k = (0.15, 0.01, 0)", "distance_to_the_next_valence_band_eV": 0.0}, "structure": {"cell": {"a": 4.715, "b": 7.74, "c": 11.158}, "sites": [["Y", "4a", 0.0034, 0.0536, 0.3201], ["Si", "4a", 0.004, 0.7914, 0.5824], ["Si", "4a", 0.0318, 0.6627, 0.8354], ["Si", "4a", 0.0411, 0.9634, 0.0399], ["N", "4a", 0.0781, 0.8431, 0.9162], ["N", "4a", 0.1812, 0.8819, 0.1693], ["N", "4a", 0.183, 0.7045, 0.6994], ["N", "4a", 0.2048, 0.4782, 0.9002], ["N", "4a", 0.2275, 0.1453, 0.9839]], "relaxed_in": "r²SCAN", "starting_structure": "a guess, made by putting other elements into another crystal's structure, and relaxing or resizing it with learned potentials"}, "ground_state": {"method": "r²SCAN", "program": "dft", "energy_above_hull_meV_per_atom": 31, "magnetic_order": "none"}, "notes_on_the_results": {"notes": ["The valence band comes within 0.02 eV of its top at a point near k = (0.29, 0, 0) too."], "on_the_method": {"known_error": "We have no test on bands as narrow as its electrons' and holes', whose masses depend strongly on the functional, and whose real carriers often hop as small polarons."}}, "run_times": {"this_property": ["r²SCAN single point with band energies, 6 runs (36 atoms, 30 k-points): from 28 s (bands at 32 k-points) to 86 s (bands at 320 k-points) on 16 vCPUs, summing to 6.8 min.", "r²SCAN single point with band energies (36 atoms, 30 k-points, bands at 2 k-points): 49 s on 4 vCPUs (Intel Xeon).", "BoltzTraP2, band interpolation and Boltzmann transport (36 atoms, 12 bands, 634 irreducible k-points): 15 s on 4 vCPUs (AMD EPYC).", "Together these used 1.9 vCPU-hours."]}}